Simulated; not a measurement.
{"formula": "Ra2CaPaO6", "space_group": "C2/m", "property": "plasma frequency and Fermi velocity", "method": {"name": "r²SCAN", "program": "The DFT code and BoltzTraP2 26.3.1", "known_error": "In our tests on 28 metals, its plasma frequencies missed the measured ones by 13% in the median and were mostly too high, most of all in the magnets Fe and FeSn, at 1.7 and 2.6 times the measured."}, "notes": ["BoltzTraP2 interpolated the bands from 904 irreducible k-points. The sums over the Fermi surface are at 300 K, without spin–orbit coupling. The plasma frequency is Drude's, unscreened. All electrons are taken to have one mean free path λ, which isn't calculated. Correlations that make electrons heavier are left out.", "In reality an actinide's 5f bands are much changed by spin–orbit coupling and by correlation, which are left out, so these figures are only a rough guide wherever those bands reach the Fermi level.", "These are the figures of the magnetic order that is given, and can change much with that order.", "The remaining notes are on the crystal's structure and ground state.", "Nearly all the compounds of Ra from which the hull is built are copies of like elements' compounds, so a missing competing phase is likelier than usual.", "Few compounds of Pa have been made, so a missing competing phase is likelier than usual.", "Without a U, r²SCAN can turn an insulating oxide or halide with moments into a metal.", "r²SCAN can give a metal moments that are too large, or that the real one lacks, and can choose the wrong order."], "caution": "The crystal's structure or ground state is in some doubt; see the notes after the results.", "values": {"plasma_frequency_eV": 1.23, "rms_fermi_velocity_1e5_m_per_s": 1.27, "resistivity_times_mean_free_path_1e-16_ohm_m2": 44.9, "lowest_plasma_frequency_eV": 1.12, "highest_plasma_frequency_eV": 1.28, "resistivity_times_mean_free_path_along_best_axis_1e-16_ohm_m2": 41.8, "resistivity_times_mean_free_path_along_worst_axis_1e-16_ohm_m2": 52.1, "spin_polarisation_of_current_percent": -100}, "structure": {"cell": {"a": 10.856, "b": 6.216, "c": 6.319, "beta": 125.43}, "sites": [["Ra", "4i", 0.2517, 0, 0.7549], ["Ca", "2a", 0, 0, 0], ["Pa", "2d", 0, 0.5, 0.5], ["O", "4i", 0.26, 0, 0.316], ["O", "8j", 0.0311, 0.2602, 0.7715]], "relaxed_in": "r²SCAN", "starting_structure": "a guess, made by putting other elements into another crystal's structure, with its cell estimated from like compounds, by learned potentials and a fit to DFT's volumes"}, "ground_state": {"method": "r²SCAN", "program": "dft", "energy_above_hull_meV_per_atom": 6, "magnetic_order": "ferromagnetic", "kind_of_order_is_decided_in_this_method": false}, "notes_on_the_results": {"notes": ["The plasma frequency is 1.28 eV normal to the bc plane, 1.27 along b and 1.12 along c, with a root mean square of 1.23.", "The resistivity times λ is 41.8 × 10⁻¹⁶ Ω m² at 2° from the normal to the bc plane, 42.2 along b and 52.1 at 2° from c, with a harmonic mean of 44.9.", "The mean plasma frequency is 0.02 eV for the majority spin and 1.23 eV for the minority spin, which add in squares. In these sums the two spins have 0.00 and 0.62 states per eV and atom. With one relaxation time, the current's spin polarisation is 100%, in favour of the minority spin.", "The remaining notes are on the crystal's structure and ground state.", "The crystal's relaxation began in space group P2_1/c with 20 atoms in the primitive cell, and ended within 0.03 Å of the higher symmetry of space group C2/m.", "The magnetic order is undecided, since a rougher run with opposed spins, which are slight within the atomic spheres, ended near or below parallel spins and wasn't followed up.", "Spin–orbit coupling takes the ground state's density of states at the Fermi level from 0.57 to 0.74 per eV per atom. So large a change may come from a sharp peak, and is then unreliable.", "Spin–orbit coupling takes the ground state's largest spin moment from 0.15 to 0.07 μB."]}, "run_times": {"this_property": ["r²SCAN single point with band energies, 5 runs (10 atoms, 8×8×8 k-mesh, spin-polarised): from 50 s (bands at 121 k-points) to 2.3 min (bands at 320 k-points) on 16 vCPUs (Intel Xeon), summing to 7.6 min.", "BoltzTraP2, band interpolation and Boltzmann transport, 3 runs (10 atoms, 9 bands): from 4 s (121 irreducible k-points) to 8 s (904 irreducible k-points) on 4 vCPUs (AMD EPYC), summing to 20 s.", "Together these used 2.0 vCPU-hours."]}}